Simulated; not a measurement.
{"material": "Fm-3m NiSi₂(110) on Pnna BiTaO₄(010)", "family": "metals on semiconductors and insulators", "design": {"substrate": "BiTaO4", "film": "NiSi2", "fit": 1}, "method": "One abrupt interface between two stoichiometric slabs in vacuum, at 0 K, with the film strained to the substrate. Indices are on the axes of each space group's standard setting. Each crystal was relaxed beforehand in r²SCAN+rVV10 in VASP. The learned potential PET-MAD ranked its faces and endings, and with D3 chose the arrangement, and but for magnetic metals and some other magnets set the film's thinning and inner displacements and each slab's far face, which DFT holds as they are. r²SCAN+rVV10 in our DFT code (PAW, 480 eV, dipole correction) relaxed up to 6 Å on each side of the interface, and the same atoms of each slab alone, for up to three pairs of endings. The values are those of the pair with the highest work of separation less the cost of its two cuts, which is the potential's less what the bare slabs gain in DFT. Band edges are those of the unstrained bulk crystals in HSE06, plus any spin–orbit shift from r²SCAN in VASP, lined up by the atoms' potentials in each slab's middle, and followed to the interface along any field there.", "check_against_measurements": {"summary": "The barriers were compared with published measurements on 249 pairs, whatever face was measured and with a pair's two barriers related by its measured gap, and were 0.45 eV off for electrons and 0.53 for holes (root mean square), with the largest misses on wide gaps. Their differences between two substrates under one metal beat predicting none, though for electrons only narrowly without the gaps of over 5 eV, but those between two metals on one substrate didn't: they were 0.44 eV off against 0.38, though 70% of those measured at 0.2 eV or more had the right sign. The works were compared with those of 62 pairs, mostly from liquid drops on ceramics or glass and then raised by 28% (the median by which the solid metals' calculated surface energies exceed their liquids' measured surface tensions), and were 0.76 J/m² too high on average, most of all on nitrides, SiC and diamond, and their differences were worse than predicting none (1.04 against 0.54 J/m²). The dipole is unchecked. Where two metals' barriers were calculated to differ by 0.65 eV or more, the measured difference was typically a third of that, so a ranking of metals is the calculation's, and may not hold in real contacts. The 25 electron barriers that were calculated at 0.6 eV or less, with 1.5 eV or more for holes, were 0.5 eV too low on average. About a fifth of the library was added after this comparison: most of its magnets, ordered alloys and semimetals, every crystal of over 24 atoms, and those with Pr, Nd or a noble gas. Eleven electron barriers with those metals, seven of them Cr's, were then 0.77 eV off, or 0.43 without Cr on BN, which was 2.2 eV too low. Three more were stopped unfinished.", "properties": {"electron barrier": {"bar": "missed, with an error in a change of substrate of 0.63 eV, against a bar of 0.40 and 1.31 for predicting no change", "least_change_taken_as_resolved": "0.65 eV"}, "hole barrier": {"bar": "missed, with an error in a change of substrate of 0.80 eV, against a bar of 0.40 and 1.71 for predicting no change", "least_change_taken_as_resolved": "0.8 eV"}}, "failed": {"a barrier's change between two metals on one substrate": "an error of 0.44 eV, against a bar of 0.40 and 0.38 for predicting no change", "work of separation": "an error in a change of 1.04 J/m², against a bar of 0.45 and 0.54 for predicting no change"}}, "known_limit": "Against measurements of liquid metals on crystals with a gap, this method's works of separation did worse than predicting no change. They are those of ideal, clean faces, and can be many times the measured ones, above all on diamond, SiC and nitrides.", "warnings": ["Nothing tests how far the two crystals would react in time, or whether this interface could be grown. Other faces, endings or oxygen contents can give very different values."], "caution": "Some of these results are doubtful; see the notes after them.", "substrate": {"formula": "BiTaO4", "space_group": "Pnna", "lattice_lengths_A": [5.634, 11.756, 4.963], "face": "(010)", "cells_in_the_ending": 1, "outer_planes_before_relaxing": "Bi, O₂ at 1.1 Å, O₂ at 2.3 Å, Ta₂ at 2.9 Å (the cut goes through a plane of Bi₂, and leaves it partly filled, with Bi)", "on_the_relaxed_bare_face": "each element's outermost atom lies at a depth of 0.0 Å for Bi, 0.4 Å for O and 2.2 Å for Ta", "hse06_gap_eV": 4.21, "r2scan_rvv10_gap_without_spin_orbit_coupling_eV": 3.47, "spin_orbit_coupling_included": true, "bare_ionisation_energy_eV": 5.95, "bare_electron_affinity_eV": 1.73}, "film": {"formula": "NiSi2", "space_group": "Fm-3m", "lattice_lengths_A": [5.375, 5.375, 5.375], "face": "(110)", "cells_in_the_ending": 1, "outer_planes_before_relaxing": "NiSi₂, NiSi₂ at 1.9 Å", "on_the_relaxed_bare_face": "each element's outermost atom lies at a depth of 0.0 Å for Si and 0.1 Å for Ni", "note": "The lattice lengths are the unstrained crystal's, and the bare levels the strained film's.", "bare_work_function_eV": 4.72}, "fit": "4 cells of NiSi₂(110) on 3 of BiTaO₄(010), with [001] along [100], in 83.9 Å² and 228 atoms; the film is strained by +4.8% and −2.1% in the plane and −0.9% along its normal", "values": {"electron_barrier_eV": 2.82, "hole_barrier_eV": 1.39, "work_of_separation_J_per_m2": 0.29, "shortest_distance_across_A": 3.32, "interface_dipole_eV": 0.16}, "standard_errors": {}, "definitions": {"electron_barrier_eV": "The substrate's conduction edge less the Fermi level.", "hole_barrier_eV": "The Fermi level less the substrate's valence edge.", "work_of_separation_J_per_m2": "The energy to part the interface into two relaxed slabs, with the film still strained.", "shortest_distance_across_A": "The shortest distance between an atom of the substrate and one of the film.", "interface_dipole_eV": "How far joining raises the film's levels against the substrate's, from where a common vacuum level puts them."}, "search": ["the learned potential PET-MAD, with D3's dispersion, relaxed 32 placings, and has a work of separation of 0.37 J/m² for this one", "BiTaO₄ ends, before relaxing and in one cell of its face, in Bi, O₂ at 1.1 Å, O₂ at 2.3 Å, Ta₂ at 2.9 Å (the cut goes through a plane of Bi₂, and leaves it partly filled, with Bi)", "NiSi₂ ends, before relaxing and in one cell of its face, in NiSi₂, NiSi₂ at 1.9 Å"], "other_endings": [], "bonding": "shortest distance across 3.32 Å (Si–Bi, the film's atom first); contacts within 1.17 times their covalent radii and 0.7 Å of both atoms' shortest: none", "structure": {"cell_A": [[0.0, 5.634, 0.0], [-14.889, 0.0, 0.0], [0.0, 0.0, 50.4]], "symbols": "Bi O O O O Ta Ta O O O O Bi Bi O O O O Ta Ta O O O O Bi Bi O O O O Ta Ta O O O O Bi Bi O O O O Ta Ta O O O O Bi Bi O O O O Ta Ta O O O O Bi Bi O O O O Ta Ta O O O O Bi Bi O O O O Ta Ta O O O O Bi Bi O O O O Ta Ta O O O O Bi Bi O O O O Ta Ta O O O O Bi Bi O O O O Ta Ta O O O O Bi Bi O O O O Ta Ta O O O O Bi Bi O O O O Ta Ta O O O O Bi Ni Si Si Ni Si Si Ni Si Si Ni Si Si Ni Si Si Ni Si Si Ni Si Si Ni Si Si Ni Si Si Ni Si Si Ni Si Si Ni Si Si Ni Si Si Ni Si Si Ni Si Si Ni Si Si Ni Si Si Ni Si Si Ni Si Si Ni Si Si Ni Si Si Ni Si Si Ni Si Si Ni Si Si Ni Si Si Ni Si Si Ni Si Si Ni Si Si", "substrate_atoms": 144, "positions_from_the_learned_potential_A": [[-6.35, 4.12, 6.94], [-9.62, 5.0, 7.67], [-5.57, 2.3, 7.53], [-7.48, 0.7, 8.77], [-7.35, 3.68, 8.75], [-6.22, 1.94, 9.33], [-8.79, 4.87, 9.41], [-9.95, 0.69, 10.09], [-4.91, 3.45, 10.04], [-7.91, 5.13, 11.19], [-7.05, 2.34, 11.09], [-6.32, 4.23, 12.29], [-8.57, 1.41, 12.29], [-7.01, 0.49, 13.43], [-7.88, 3.31, 13.43], [-5.0, 4.84, 14.58], [-9.89, 2.02, 14.58], [-8.69, 3.58, 15.23], [-6.2, 0.76, 15.23], [-7.41, 4.84, 15.87], [-7.48, 2.02, 15.87], [-5.4, 0.49, 17.03], [-9.49, 3.31, 17.03], [-6.08, 4.23, 18.17], [-8.8, 1.41, 18.17], [-9.49, 5.14, 19.31], [-5.4, 2.33, 19.31], [-7.48, 0.79, 20.46], [-7.41, 3.61, 20.46], [-6.2, 2.05, 21.11], [-8.69, 4.87, 21.11], [-9.89, 0.79, 21.75], [-5.0, 3.61, 21.75], [-7.88, 5.14, 22.9], [-7.01, 2.33, 22.9], [-6.32, 4.23, 24.05], [-8.57, 1.41, 24.05], [-6.98, 0.49, 25.14], [-7.86, 3.32, 25.23], [-5.16, 4.64, 26.34], [-9.78, 1.91, 26.29], [-8.68, 3.58, 27.07], [-6.08, 0.67, 26.93], [-7.66, 5.07, 27.63], [-7.36, 2.04, 27.53], [-5.36, 0.45, 28.69], [-9.28, 3.08, 28.81], [-8.44, 1.18, 29.27], [-1.39, 4.12, 6.94], [-4.66, 5.0, 7.67], [-0.61, 2.3, 7.53], [-2.52, 0.7, 8.77], [-2.39, 3.68, 8.75], [-1.25, 1.94, 9.33], [-3.83, 4.87, 9.41], [-4.99, 0.69, 10.09], [-14.83, 3.45, 10.04], [-2.94, 5.13, 11.19], [-2.09, 2.34, 11.09], [-1.36, 4.23, 12.29], [-3.6, 1.41, 12.29], [-2.04, 0.49, 13.43], [-2.92, 3.31, 13.43], [-0.04, 4.84, 14.58], [-4.93, 2.02, 14.58], [-3.72, 3.58, 15.23], [-1.24, 0.76, 15.23], [-2.45, 4.84, 15.87], [-2.52, 2.02, 15.87], [-0.44, 0.49, 17.03], [-4.52, 3.31, 17.03], [-1.12, 4.23, 18.17], [-3.84, 1.41, 18.17], [-4.52, 5.14, 19.31], [-0.44, 2.33, 19.31], [-2.52, 0.79, 20.46], [-2.45, 3.61, 20.46], [-1.24, 2.05, 21.11], [-3.72, 4.87, 21.11], [-4.93, 0.79, 21.75], [-0.04, 3.61, 21.75], [-2.92, 5.14, 22.9], [-2.04, 2.33, 22.9], [-1.36, 4.23, 24.05], [-3.6, 1.41, 24.05], [-2.03, 0.48, 25.16], [-2.88, 3.31, 25.25], [-0.21, 4.65, 26.35], [-4.83, 1.92, 26.31], [-3.73, 3.58, 27.07], [-1.12, 0.66, 26.95], [-2.71, 5.06, 27.67], [-2.41, 2.03, 27.57], [-0.38, 0.46, 28.71], [-4.34, 3.08, 28.82], [-3.5, 1.17, 29.27], [-11.31, 4.12, 6.94], [-14.59, 5.0, 7.67], [-10.54, 2.3, 7.53], [-12.44, 0.7, 8.77], [-12.31, 3.68, 8.75], [-11.18, 1.94, 9.33], [-13.75, 4.87, 9.41], [-0.02, 0.69, 10.09], [-9.87, 3.45, 10.04], [-12.87, 5.13, 11.19], [-12.02, 2.34, 11.09], [-11.29, 4.23, 12.29], [-13.53, 1.41, 12.29], [-11.97, 0.49, 13.43], [-12.85, 3.31, 13.43], [-9.96, 4.84, 14.58], [-14.85, 2.02, 14.58], [-13.65, 3.58, 15.23], [-11.17, 0.76, 15.23], [-12.37, 4.84, 15.87], [-12.44, 2.02, 15.87], [-10.36, 0.49, 17.03], [-14.45, 3.31, 17.03], [-11.05, 4.23, 18.17], [-13.77, 1.41, 18.17], [-14.45, 5.14, 19.31], [-10.36, 2.33, 19.31], [-12.44, 0.79, 20.46], [-12.37, 3.61, 20.46], [-11.17, 2.05, 21.11], [-13.65, 4.87, 21.11], [-14.85, 0.79, 21.75], [-9.96, 3.61, 21.75], [-12.85, 5.14, 22.9], [-11.97, 2.33, 22.9], [-11.29, 4.23, 24.05], [-13.53, 1.41, 24.05], [-11.94, 0.49, 25.14], [-12.83, 3.32, 25.23], [-10.13, 4.63, 26.34], [-14.77, 1.92, 26.31], [-13.65, 3.57, 27.07], [-11.03, 0.66, 26.92], [-12.62, 5.06, 27.65], [-12.32, 2.03, 27.51], [-10.3, 0.46, 28.69], [-14.23, 3.07, 28.81], [-13.37, 1.14, 29.23], [-0.05, 3.72, 43.34], [-1.91, 5.25, 43.46], [-1.91, 2.19, 43.46], [-1.91, 0.9, 41.43], [-0.05, 2.31, 41.59], [-0.05, 5.13, 41.59], [-0.05, 3.72, 39.66], [-1.91, 5.11, 39.66], [-1.91, 2.32, 39.66], [-1.92, 0.9, 37.8], [-0.05, 2.32, 37.8], [-0.05, 5.12, 37.8], [-0.06, 3.72, 35.93], [-1.92, 5.12, 35.93], [-1.92, 2.32, 35.94], [-1.93, 0.9, 34.16], [-0.07, 2.31, 34.02], [-0.07, 5.13, 34.02], [-0.09, 3.72, 32.27], [-1.91, 5.23, 32.14], [-1.91, 2.21, 32.16], [-3.77, 3.72, 43.34], [-5.63, 5.25, 43.46], [-5.63, 2.19, 43.46], [-5.63, 0.9, 41.43], [-3.77, 2.31, 41.59], [-3.77, 5.13, 41.59], [-3.78, 3.72, 39.66], [-5.64, 5.11, 39.66], [-5.64, 2.32, 39.66], [-5.64, 0.9, 37.8], [-3.78, 2.32, 37.8], [-3.78, 5.12, 37.8], [-3.78, 3.72, 35.93], [-5.63, 5.12, 35.93], [-5.63, 2.32, 35.93], [-5.62, 0.9, 34.15], [-3.78, 2.32, 33.99], [-3.77, 5.11, 34.0], [-3.77, 3.72, 32.23], [-5.63, 5.23, 32.12], [-5.63, 2.2, 32.13], [-7.5, 3.72, 43.34], [-9.36, 5.25, 43.46], [-9.36, 2.19, 43.46], [-9.36, 0.9, 41.43], [-7.5, 2.31, 41.59], [-7.49, 5.13, 41.59], [-7.5, 3.72, 39.66], [-9.36, 5.11, 39.66], [-9.36, 2.32, 39.66], [-9.36, 0.9, 37.8], [-7.5, 2.32, 37.8], [-7.5, 5.12, 37.8], [-7.49, 3.72, 35.93], [-9.35, 5.12, 35.93], [-9.35, 2.32, 35.93], [-9.34, 0.9, 34.15], [-7.48, 2.31, 34.01], [-7.48, 5.13, 34.01], [-7.46, 3.72, 32.26], [-9.35, 5.17, 32.17], [-9.35, 2.27, 32.18], [-11.22, 3.72, 43.34], [-13.08, 5.25, 43.46], [-13.08, 2.19, 43.46], [-13.08, 0.9, 41.43], [-11.22, 2.31, 41.59], [-11.22, 5.13, 41.59], [-11.22, 3.72, 39.66], [-13.08, 5.11, 39.66], [-13.08, 2.32, 39.66], [-13.08, 0.9, 37.8], [-11.22, 2.32, 37.8], [-11.22, 5.12, 37.8], [-11.22, 3.72, 35.93], [-13.08, 5.12, 35.93], [-13.09, 2.31, 35.93], [-13.09, 0.9, 34.14], [-11.21, 2.29, 34.04], [-11.21, 5.15, 34.04], [-11.21, 3.72, 32.31], [-13.09, 5.13, 32.19], [-13.09, 2.31, 32.21]], "relaxed_positions_A": [[-6.35, 4.12, 6.94], [-9.62, 5.0, 7.67], [-5.57, 2.3, 7.53], [-7.48, 0.7, 8.77], [-7.35, 3.68, 8.75], [-6.22, 1.94, 9.33], [-8.79, 4.87, 9.41], [-9.95, 0.69, 10.09], [-4.91, 3.45, 10.04], [-7.91, 5.13, 11.19], [-7.05, 2.34, 11.09], [-6.32, 4.23, 12.29], [-8.57, 1.41, 12.29], [-7.01, 0.49, 13.43], [-7.88, 3.31, 13.43], [-5.0, 4.84, 14.58], [-9.89, 2.02, 14.58], [-8.69, 3.58, 15.23], [-6.2, 0.76, 15.23], [-7.41, 4.84, 15.87], [-7.48, 2.02, 15.87], [-5.4, 0.49, 17.03], [-9.49, 3.31, 17.03], [-6.08, 4.23, 18.17], [-8.8, 1.41, 18.17], [-9.49, 5.14, 19.31], [-5.4, 2.33, 19.31], [-7.48, 0.79, 20.46], [-7.41, 3.61, 20.46], [-6.2, 2.05, 21.11], [-8.69, 4.87, 21.11], [-9.89, 0.79, 21.75], [-5.0, 3.61, 21.75], [-7.88, 5.14, 22.9], [-7.01, 2.33, 22.9], [-6.32, 4.23, 24.05], [-8.57, 1.41, 24.05], [-6.97, 0.5, 25.14], [-7.86, 3.32, 25.25], [-5.18, 4.61, 26.36], [-9.77, 1.89, 26.34], [-8.69, 3.56, 27.07], [-6.08, 0.64, 26.92], [-7.7, 5.09, 27.64], [-7.34, 2.04, 27.54], [-5.39, 0.43, 28.72], [-9.24, 3.07, 28.83], [-8.41, 1.12, 29.23], [-1.39, 4.12, 6.94], [-4.66, 5.0, 7.67], [-0.61, 2.3, 7.53], [-2.52, 0.7, 8.77], [-2.39, 3.68, 8.75], [-1.25, 1.94, 9.33], [-3.83, 4.87, 9.41], [-4.99, 0.69, 10.09], [-14.83, 3.45, 10.04], [-2.94, 5.13, 11.19], [-2.09, 2.34, 11.09], [-1.36, 4.23, 12.29], [-3.6, 1.41, 12.29], [-2.04, 0.49, 13.43], [-2.92, 3.31, 13.43], [-0.04, 4.84, 14.58], [-4.93, 2.02, 14.58], [-3.72, 3.58, 15.23], [-1.24, 0.76, 15.23], [-2.45, 4.84, 15.87], [-2.52, 2.02, 15.87], [-0.44, 0.49, 17.03], [-4.52, 3.31, 17.03], [-1.12, 4.23, 18.17], [-3.84, 1.41, 18.17], [-4.52, 5.14, 19.31], [-0.44, 2.33, 19.31], [-2.52, 0.79, 20.46], [-2.45, 3.61, 20.46], [-1.24, 2.05, 21.11], [-3.72, 4.87, 21.11], [-4.93, 0.79, 21.75], [-0.04, 3.61, 21.75], [-2.92, 5.14, 22.9], [-2.04, 2.33, 22.9], [-1.36, 4.23, 24.05], [-3.6, 1.41, 24.05], [-2.02, 0.49, 25.16], [-2.89, 3.32, 25.27], [-0.23, 4.61, 26.37], [-4.81, 1.89, 26.35], [-3.73, 3.55, 27.08], [-1.13, 0.64, 26.94], [-2.75, 5.08, 27.67], [-2.4, 2.03, 27.58], [-0.43, 0.44, 28.73], [-4.31, 3.08, 28.85], [-3.51, 1.12, 29.24], [-11.31, 4.12, 6.94], [-14.59, 5.0, 7.67], [-10.54, 2.3, 7.53], [-12.44, 0.7, 8.77], [-12.31, 3.68, 8.75], [-11.18, 1.94, 9.33], [-13.75, 4.87, 9.41], [-0.02, 0.69, 10.09], [-9.87, 3.45, 10.04], [-12.87, 5.13, 11.19], [-12.02, 2.34, 11.09], [-11.29, 4.23, 12.29], [-13.53, 1.41, 12.29], [-11.97, 0.49, 13.43], [-12.85, 3.31, 13.43], [-9.96, 4.84, 14.58], [-14.85, 2.02, 14.58], [-13.65, 3.58, 15.23], [-11.17, 0.76, 15.23], [-12.37, 4.84, 15.87], [-12.44, 2.02, 15.87], [-10.36, 0.49, 17.03], [-14.45, 3.31, 17.03], [-11.05, 4.23, 18.17], [-13.77, 1.41, 18.17], [-14.45, 5.14, 19.31], [-10.36, 2.33, 19.31], [-12.44, 0.79, 20.46], [-12.37, 3.61, 20.46], [-11.17, 2.05, 21.11], [-13.65, 4.87, 21.11], [-14.85, 0.79, 21.75], [-9.96, 3.61, 21.75], [-12.85, 5.14, 22.9], [-11.97, 2.33, 22.9], [-11.29, 4.23, 24.05], [-13.53, 1.41, 24.05], [-11.93, 0.5, 25.14], [-12.84, 3.33, 25.24], [-10.15, 4.61, 26.36], [-14.75, 1.89, 26.36], [-13.66, 3.56, 27.07], [-11.03, 0.65, 26.93], [-12.66, 5.08, 27.63], [-12.3, 2.04, 27.53], [-10.31, 0.44, 28.71], [-14.22, 3.08, 28.83], [-13.41, 1.11, 29.2], [-0.05, 3.72, 43.47], [-1.91, 5.24, 43.58], [-1.91, 2.19, 43.58], [-1.91, 0.9, 41.55], [-0.05, 2.31, 41.71], [-0.05, 5.13, 41.71], [-0.05, 3.72, 39.79], [-1.91, 5.11, 39.78], [-1.91, 2.32, 39.78], [-1.91, 0.9, 37.92], [-0.05, 2.32, 37.92], [-0.05, 5.11, 37.92], [-0.06, 3.72, 36.04], [-1.92, 5.13, 36.04], [-1.92, 2.3, 36.05], [-1.92, 0.9, 34.25], [-0.06, 2.32, 34.12], [-0.06, 5.11, 34.11], [-0.04, 3.71, 32.32], [-1.89, 5.26, 32.22], [-1.88, 2.18, 32.24], [-3.77, 3.72, 43.47], [-5.63, 5.24, 43.58], [-5.63, 2.19, 43.58], [-5.63, 0.9, 41.55], [-3.77, 2.31, 41.71], [-3.77, 5.13, 41.71], [-3.77, 3.72, 39.79], [-5.63, 5.11, 39.78], [-5.63, 2.32, 39.78], [-5.63, 0.9, 37.92], [-3.77, 2.32, 37.92], [-3.77, 5.11, 37.92], [-3.77, 3.71, 36.03], [-5.63, 5.13, 36.04], [-5.63, 2.3, 36.04], [-5.63, 0.9, 34.24], [-3.77, 2.33, 34.07], [-3.77, 5.1, 34.07], [-3.76, 3.72, 32.27], [-5.64, 5.26, 32.2], [-5.64, 2.18, 32.21], [-7.49, 3.72, 43.47], [-9.35, 5.24, 43.58], [-9.35, 2.19, 43.58], [-9.35, 0.9, 41.55], [-7.49, 2.31, 41.71], [-7.49, 5.13, 41.71], [-7.49, 3.72, 39.79], [-9.35, 5.11, 39.78], [-9.35, 2.32, 39.78], [-9.36, 0.9, 37.92], [-7.49, 2.32, 37.92], [-7.49, 5.11, 37.92], [-7.49, 3.71, 36.04], [-9.35, 5.12, 36.05], [-9.35, 2.31, 36.05], [-9.35, 0.9, 34.26], [-7.49, 2.32, 34.09], [-7.49, 5.11, 34.09], [-7.49, 3.72, 32.31], [-9.38, 5.24, 32.25], [-9.38, 2.2, 32.27], [-11.21, 3.72, 43.47], [-13.07, 5.24, 43.58], [-13.07, 2.19, 43.58], [-13.07, 0.9, 41.55], [-11.21, 2.31, 41.71], [-11.21, 5.13, 41.71], [-11.22, 3.72, 39.79], [-13.08, 5.11, 39.78], [-13.08, 2.32, 39.78], [-13.08, 0.9, 37.92], [-11.22, 2.32, 37.92], [-11.22, 5.11, 37.92], [-11.21, 3.71, 36.05], [-13.08, 5.12, 36.06], [-13.08, 2.31, 36.06], [-13.08, 0.9, 34.29], [-11.21, 2.31, 34.14], [-11.21, 5.12, 34.14], [-11.23, 3.72, 32.36], [-13.07, 5.24, 32.3], [-13.07, 2.2, 32.32]], "largest_force_eV_per_A": 0.078}, "notes_on_the_results": {"warnings": ["BiTaO₄'s bare levels, and so the dipole, are those of its partly filled plane, and may be far from a real surface's. So may the line-up, where the crystals hardly bond."]}, "run_times": ["structure search with the learned potential PET-MAD and D3 (228 atoms): 554 s on 16 vCPUs (AMD EPYC).", "r²SCAN+rVV10 potentials and edges of a bulk crystal in our DFT code (24 atoms): 6 s on 16 vCPUs (AMD EPYC).", "HSE06 band edges of a bulk crystal in our DFT code (24 atoms): 16 s on 60 vCPUs (AMD EPYC).", "r²SCAN+rVV10 relaxation of a slab in our DFT code, 3 runs (84 to 228 atoms): 79 to 940 s each on 16 vCPUs (AMD EPYC).", "r²SCAN+rVV10 single point of a slab in our DFT code (228 atoms): 257 s on 60 vCPUs (AMD EPYC).", "r²SCAN+rVV10 single point of a slab in our DFT code, 2 runs (84 to 144 atoms): 139 to 227 s each on 16 vCPUs (AMD EPYC)."]}